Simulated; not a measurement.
{"formula": "Y2W2O7(TeO3)2", "space_group": "P-1", "property": "effective masses", "method": {"name": "r²SCAN without spin–orbit coupling or phonons, as the bare bands' conductivity masses, averaged over each edge's carriers at 300 K", "program": "The DFT code and BoltzTraP2 26.3.1"}, "notes": ["A carrier's mass is the harmonic mean over directions.", "The distance to the next band is the least at one k-point, among the states within 0.1 eV of the edge.", "Spin–orbit coupling on its heavy atoms can change the masses markedly.", "Coordinates of k are in the reciprocal axes of the conventional cell.", "The remaining notes are on the crystal's structure and ground state.", "In a wide-gap oxide of Ti, V, Nb, Ta, Mo or W, the gap in r²SCAN is typically 0 to 15% below the measured edge of absorption, by our tests."], "caution": "Some of these results are doubtful; see the notes after them.", "values": {"electron_mass_mₑ": 7.3, "electron_masses_by_direction_mₑ": {"at 3° from [101]": 3.2, "at 25° from a": 13, "along b": 37}, "electron_density_of_states_mass_mₑ": 8.8, "effective_density_of_conduction_states_at_300_K_per_cm3": 6.5e+20, "conduction_bottom_at": "near k = (0.4, −0.29, 0.12)", "distance_to_the_next_conduction_band_eV": 0.06, "hole_mass_mₑ": 4.1, "hole_masses_by_direction_mₑ": {"at 21° from [1−10]": 3.2, "at 8° from [110]": 4.3, "at 16° from c": 5.3}, "hole_density_of_states_mass_mₑ": 4.7, "effective_density_of_valence_states_at_300_K_per_cm3": 2.6e+20, "valence_top_at": "zone-boundary point k = (0, 0.5, −0.5)", "distance_to_the_next_valence_band_eV": 0.11}, "structure": {"cell": {"a": 6.509, "b": 6.869, "c": 11.413, "alpha": 90.39, "beta": 98.11, "gamma": 93.61}, "sites": [["Y", "2i", 0.1279, 0.382, 0.3622], ["Y", "2i", 0.2749, 0.8682, 0.8845], ["W", "2i", 0.2461, 0.8917, 0.187], ["W", "2i", 0.3845, 0.3642, 0.6996], ["Te", "2i", 0.2526, 0.3936, 0.0467], ["Te", "2i", 0.3346, 0.8138, 0.562], ["O", "2i", 0.0215, 0.0904, 0.8596], ["O", "2i", 0.075, 0.3286, 0.1575], ["O", "2i", 0.1204, 0.6457, 0.4894], ["O", "2i", 0.1437, 0.4437, 0.7218], ["O", "2i", 0.179, 0.8378, 0.687], ["O", "2i", 0.234, 0.6766, 0.0461], ["O", "2i", 0.2852, 0.0579, 0.3097], ["O", "2i", 0.2926, 0.6631, 0.2798], ["O", "2i", 0.3153, 0.2474, 0.559], ["O", "2i", 0.3477, 0.0512, 0.0685], ["O", "2i", 0.4182, 0.1556, 0.799], ["O", "2i", 0.483, 0.5831, 0.8568], ["O", "2i", 0.5003, 0.3965, 0.3755]], "relaxed_in": "r²SCAN", "starting_structure": "a guess, made by putting other elements into another crystal's structure, and relaxing or resizing it with learned potentials"}, "ground_state": {"method": "r²SCAN", "program": "dft", "energy_above_hull_meV_per_atom": 0, "magnetic_order": "none"}, "notes_on_the_results": {"on_the_method": {"known_error": "We have no test on bands as narrow as its electrons' and holes', whose masses depend strongly on the functional, and whose real carriers often hop as small polarons."}}, "run_times": {"this_property": ["r²SCAN single point with band energies, 6 runs (38 atoms, 24 k-points): from 17 s (bands at 2 k-points) to 2.0 min (bands at 320 k-points) on 16 vCPUs, summing to 6.9 min.", "BoltzTraP2, band interpolation and Boltzmann transport (38 atoms, 9 bands, 455 irreducible k-points): 7 s on 4 vCPUs (AMD EPYC).", "Together these used 1.8 vCPU-hours."]}}